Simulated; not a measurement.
{"formula": "Ni6Si5", "space_group": "P2_1/m", "property": "Bader charges", "method": {"name": "r²SCAN, with Bader's analysis of the density", "program": "our DFT code", "known_error": "In our tests on over 100 crystals, our DFT code's and VASP's mean charges of an element differed by 0.01 e in the median, and by about 0.3 e at most, in perchlorates, where our DFT code's match a calculation with all the electrons."}, "notes": ["Sites are numbered by element in the order of the structure's list, and are given only where an element's atoms differ by 0.05 e or more.", "A Bader charge is not an oxidation state: in a salt it's usually smaller, and in an alloy it also counts how the atoms share the space.", "Our own script averages the atoms' charges, and gives any maximum of the density on a bond between two like atoms of a non-metal or metalloid to those atoms.", "Electrons between the atoms, as in an electride, count as an atom's unless the density has a maximum there."], "structure": {"cell": {"a": 5.739, "b": 3.189, "c": 14.397, "beta": 93.23}, "sites": [["Ni", "2e", 0.0051, 0.25, 0.0659], ["Ni", "2e", 0.3523, 0.25, 0.9515], ["Ni", "2e", 0.5145, 0.25, 0.7797], ["Ni", "2e", 0.6884, 0.25, 0.4951], ["Ni", "2e", 0.7922, 0.25, 0.3182], ["Ni", "2e", 0.8345, 0.25, 0.6688], ["Si", "2e", 0.0648, 0.25, 0.4359], ["Si", "2e", 0.1643, 0.25, 0.2168], ["Si", "2e", 0.444, 0.25, 0.6199], ["Si", "2e", 0.725, 0.25, 0.163], ["Si", "2e", 0.7275, 0.25, 0.9277]], "relaxed_in": "r²SCAN", "starting_structure": "a guess, made by putting other elements into another crystal's structure, and relaxing or resizing it with learned potentials"}, "values": {"mean_charges_e": {"Ni": -0.47, "Si": 0.57}, "charges_of_unlike_sites_e": {"Ni1": -0.76, "Ni2": -0.36, "Ni3": -0.39, "Ni4": -0.43, "Ni5": -0.39, "Ni6": -0.5, "Si1": 0.55, "Si2": 0.47, "Si3": 0.48, "Si4": 0.61, "Si5": 0.72}, "mean_basin_volumes_Å3": {"Ni": 12.2, "Si": 11.7}}, "ground_state": {"method": "r²SCAN", "program": "our DFT code", "energy_above_hull_meV_per_atom": 32, "magnetic_order": "none"}, "run_times": {"this_property": ["Our DFT code, r²SCAN single point with Bader charges (22 atoms, 364 k-points): 66 s on 16 vCPUs (AMD EPYC)."]}}